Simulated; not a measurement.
{"formula": "Fr2HCl", "space_group": "R-3m", "property": "effective masses", "method": {"name": "r²SCAN+rVV10 without spin–orbit coupling or phonons, as the bare bands' conductivity masses, averaged over each edge's carriers at 300 K", "program": "The DFT code and BoltzTraP2 26.3.1"}, "notes": ["A carrier's mass is the harmonic mean over directions.", "The distance to the next band is the least at one k-point, among the states within 0.1 eV of the edge.", "Spin–orbit coupling on its heavy atoms can change the masses markedly.", "Coordinates of k are in the reciprocal axes of the conventional cell.", "The remaining notes are on the crystal's structure and ground state.", "Nearly all the compounds of Fr from which the hull is built are copies of like elements' compounds, so a missing competing phase is likelier than usual.", "The gap in r²SCAN+rVV10 is typically 20 to 30% too narrow, by our tests."], "caution": "Some of these results are doubtful; see the notes after them.", "structure": {"cell": {"a": 4.742, "c": 23.7}, "sites": [["Fr", "6c", 0, 0, 0.2589], ["H", "3a", 0, 0, 0], ["Cl", "3b", 0, 0, 0.5]], "relaxed_in": "r²SCAN+rVV10", "starting_structure": "a guess, made by putting other elements into another crystal's structure, with its cell estimated from like compounds, by learned potentials and a fit to DFT's volumes"}, "values": {"electron_mass_mₑ": 0.47, "electron_masses_by_direction_mₑ": {"in the ab plane": 0.43, "along c": 0.59}, "electron_density_of_states_mass_mₑ": 0.46, "effective_density_of_conduction_states_at_300_K_per_cm3": 7.9e+18, "conduction_bottom_at": "zone-boundary point k = (0, 0, 1.5)", "distance_to_the_next_conduction_band_eV": 1.65, "hole_mass_mₑ": 5.7, "hole_masses_by_direction_mₑ": {"in the ab plane": 4.7, "along c": 9.8}, "hole_density_of_states_mass_mₑ": 13, "effective_density_of_valence_states_at_300_K_per_cm3": 1.2e+21, "valence_top_at": "near k = (0.29, 0.29, 1.5)", "distance_to_the_next_valence_band_eV": 2.21}, "ground_state": {"method": "r²SCAN+rVV10", "program": "dft", "energy_above_hull_meV_per_atom": 30, "magnetic_order": "none"}, "notes_on_the_results": {"on_the_method": {"known_error": "We have no test on bands as narrow as its holes', whose masses depend strongly on the functional, and whose real carriers often hop as small polarons, while in our tests the electrons' masses of 12 semiconductors were 8% off HSE06's."}}, "run_times": {"this_property": ["r²SCAN+rVV10 single point with band energies, 4 runs (4 atoms, 64 k-points): from 9 s (bands at 3 k-points) to 15 s (bands at 68 k-points) on 4 vCPUs (Intel Xeon), summing to 52 s.", "r²SCAN+rVV10 single point with band energies, 3 runs (4 atoms, 64 k-points): from 6 s (bands at 282 k-points) to 9 s (bands at 320 k-points) on 16 vCPUs (Intel Xeon), summing to 23 s.", "BoltzTraP2, band interpolation and Boltzmann transport (4 atoms, 2 bands, 361 irreducible k-points): 17 s on 4 vCPUs (Intel Xeon).", "Together these used 11 vCPU-minutes."]}}